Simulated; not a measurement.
{"series": "Local modes of Fe_Ga–H_i(+1) across hosts", "what_changes": "the host", "about": "These values are gathered from the members' own records, and the series may have further members that aren't given here. A pair of members is compared in the methods that have both. The methods disagree on it if two put it in opposite orders, each by more than any stated margin, and it's otherwise too close to tell if one is within that margin. Signs are counted likewise. A percentage is null where the mean size is within the margin. Agreement between methods doesn't show that they're right.", "quantities": [{"quantity": "the harmonic wavenumber of the highest local vibrational mode of the defect's light atoms and their neighbours, in cm⁻¹", "methods_and_checks": ["Plane-wave PAW DFT in VASP, by finite displacements, in cells of 64 to 224 sites. Each method relaxes the defect itself, on one fixed lattice. A mode counts as local only outside the host's phonon bands, so a defect with none may still vibrate faster than one whose mode lies in a gap between them. Another method's value is for the mode that is highest in r²SCAN, though it may not be that method's own highest. It's r²SCAN's value times their ratio, which may be from a smaller cell or fewer k-points. A small v is a vacancy. For modes of H, r²SCAN passed a check against 43 measured lines, mostly stretches, in Si, Ge, III–V and II–VI compounds and oxides. Taking the anharmonic fundamental where one is given, it was 3.3% off on average and 12% at worst, and its changes between defects in one host were 15% off, with the right sign in all 61 that were over 3%. Ten of those stretches have only a harmonic value, which was 5% too high on average. With the same anharmonic shifts, HSE06 was about 4% off (mostly too high), PBEsol 6% (mostly too low) and RPBE 3%."], "members": [{"member": "wurtzite GaN", "note": "In r²SCAN it lies 364% above the host's phonon bands. The light atom with the largest share is H (94%), which is nearest to N at 1.02 Å and Fe at 2.03 Å.", "r²SCAN": 3441.0, "HSE06": 3548.0, "PBEsol": 3271.0, "RPBE": 3367.0}, {"member": "β-Ga₂O₃", "note": "In r²SCAN it lies 161% above the host's phonon bands. The light atom with the largest share is H (91%), which is nearest to O at 1.06 Å.", "r²SCAN": 2113.0, "HSE06": 2172.0, "PBEsol": 1580.0, "RPBE": 2080.0}], "agreement": {"margin": 10.0, "all methods": {"on_each_member's_sign": {"agree": 2, "disagree": 0}, "on_each_pair's_order": {"agree": 1, "disagree": 0}}, "HSE06 against r²SCAN": {"on_each_member's_sign": {"agree": 2, "disagree": 0}, "on_each_pair's_order": {"agree": 1, "disagree": 0}, "mean_difference": 83.0, "mean_absolute_difference_as_percent_of_the_mean_size": 3.0, "mean_absolute_difference_in_changes_between_members_as_percent_of_their_mean_size": 3.6}, "PBEsol against r²SCAN": {"on_each_member's_sign": {"agree": 2, "disagree": 0}, "on_each_pair's_order": {"agree": 1, "disagree": 0}, "mean_difference": -352.0, "mean_absolute_difference_as_percent_of_the_mean_size": 12.7, "mean_absolute_difference_in_changes_between_members_as_percent_of_their_mean_size": 27.3}, "RPBE against r²SCAN": {"on_each_member's_sign": {"agree": 2, "disagree": 0}, "on_each_pair's_order": {"agree": 1, "disagree": 0}, "mean_difference": -53.5, "mean_absolute_difference_as_percent_of_the_mean_size": 1.9, "mean_absolute_difference_in_changes_between_members_as_percent_of_their_mean_size": 3.1}}}]}